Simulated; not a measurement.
{"material": "R-3 CaPdF₆(01-12) on I4₁/amd YPO₄(110)", "family": "junctions of semiconductors and insulators", "design": {"substrate": "YPO4", "film": "CaPdF6", "fit": 1}, "method": "One abrupt interface between two stoichiometric slabs in vacuum, at 0 K, with the film strained to the substrate. Indices are on the axes of each space group's standard setting. Each crystal was relaxed beforehand in r²SCAN+rVV10 in VASP. The learned potential PET-MAD ranked its faces and endings, and with D3 chose the arrangement, and but for magnetic metals and some other magnets set the film's thinning and inner displacements and each slab's far face, which DFT holds as they are. r²SCAN+rVV10 in our DFT code (PAW, 480 eV, dipole correction) relaxed up to 6 Å on each side of the interface, and the same atoms of each slab alone, for up to three pairs of endings. The values are those of the pair with the highest work of separation less the cost of its two cuts, which is the potential's less what the bare slabs gain in DFT. Band edges are those of the unstrained bulk crystals in HSE06, plus any spin–orbit shift from r²SCAN in VASP, lined up by the atoms' potentials in each slab's middle, and followed to the interface along any field there.", "check_against_measurements": {"summary": "The valence offsets were compared with published measurements on 103 pairs, whatever face was measured, and the conduction offsets on 40, many of them derived from measured gaps. They were 0.91 and 0.93 eV off (root mean square). Half of the valence offsets were within 0.38 eV, but 19 missed by over 1 eV, and the worst by 3.9 eV. Sorted afterwards, those with a face that is said to be made neutral by a partly filled plane, or with a warning of a field, did no better than predicting no change, and those with a gap of over 6 eV were about 1.2 eV off. The work and the dipole are unchecked. About a fifth of the library was added after this comparison: most of its magnets, ordered alloys and semimetals, every crystal of over 24 atoms, and those with Pr, Nd or a noble gas.", "properties": {"valence offset": {"bar": "missed, with a mean error in a change of 0.92 eV, against a bar of 0.35 and 1.76 for predicting no change", "least_change_taken_as_resolved": "0.95 eV"}, "conduction offset": {"bar": "missed, with a mean error in a change of 0.70 eV, against a bar of 0.35 and 1.42 for predicting no change", "least_change_taken_as_resolved": "0.95 eV"}}}, "known_limit": "Our DFT code often warns that a k-mesh, which is shifted off Γ, lacks the crystal's symmetry. For 107 bulk crystals with that warning, the HSE06 gaps were within 0.1 eV of VASP's. Its effect on the slabs is untested.", "warnings": ["Nothing tests how far the two crystals would react in time, or whether this interface could be grown. Other faces, endings or oxygen contents can give very different values."], "caution": "Some of these results are doubtful; see the notes after them.", "substrate": {"formula": "YPO4", "space_group": "I4_1/amd", "lattice_lengths_A": [6.861, 6.861, 6.022], "face": "(110)", "cells_in_the_ending": 1, "outer_planes_before_relaxing": "O₂, YP at 0.9 Å, O₂ at 1.7 Å, O₂ at 2.4 Å", "on_the_relaxed_bare_face": "each element's outermost atom lies at a depth of 0.0 Å for O, 0.8 Å for P and 1.0 Å for Y", "hse06_gap_eV": 7.87, "r2scan_rvv10_gap_without_spin_orbit_coupling_eV": 6.61, "spin_orbit_coupling_included": true, "bare_ionisation_energy_eV": 8.97, "bare_electron_affinity_eV": 1.1}, "film": {"formula": "CaPdF6", "space_group": "R-3", "lattice_lengths_A": [5.058, 5.058, 14.7], "face": "(01-12)", "cells_in_the_ending": 1, "outer_planes_before_relaxing": "F, F₂ at 1.0 Å, CaPd at 1.7 Å, F₂ at 2.3 Å", "on_the_relaxed_bare_face": "each element's outermost atom lies at a depth of 0.0 Å for F, 1.5 Å for Pd and 1.5 Å for Ca", "note": "The lattice lengths are the unstrained crystal's, and the bare levels the strained film's.", "hse06_gap_eV": 4.43, "r2scan_rvv10_gap_without_spin_orbit_coupling_eV": 2.65, "spin_orbit_coupling_included": true, "bare_ionisation_energy_eV": 10.09, "bare_electron_affinity_eV": 5.65}, "fit": "2 cells of CaPdF₆(01-12) on 2 of YPO₄(110), with [01-1-1] along [1-1-1], in 58.4 Å² and 176 atoms; the film is strained by +3.9% and −2.5% in the plane and +0.2% along its normal", "values": {"valence_offset_eV": -1.7, "conduction_offset_eV": -5.14, "work_of_separation_J_per_m2": 0.68, "shortest_distance_across_A": 2.36, "interface_dipole_eV": -0.59, "alignment": "staggered (type II), with the lower conduction edge in CaPdF₆ and the higher valence edge in YPO₄"}, "standard_errors": {}, "definitions": {"valence_offset_eV": "The film's valence edge less the substrate's.", "conduction_offset_eV": "The film's conduction edge less the substrate's.", "work_of_separation_J_per_m2": "The energy to part the interface into two relaxed slabs, with the film still strained.", "shortest_distance_across_A": "The shortest distance between an atom of the substrate and one of the film.", "interface_dipole_eV": "How far joining raises the film's levels against the substrate's, from where a common vacuum level puts them."}, "search": ["the learned potential PET-MAD, with D3's dispersion, relaxed 32 placings, and has a work of separation of 0.81 J/m² for this one", "YPO₄ ends, before relaxing and in one cell of its face, in O₂, YP at 0.9 Å, O₂ at 1.7 Å, O₂ at 2.4 Å", "CaPdF₆ ends, before relaxing and in one cell of its face, in F, F₂ at 1.0 Å, CaPd at 1.7 Å, F₂ at 2.3 Å"], "other_endings": [], "bonding": "shortest distance across 2.36 Å (Ca–O, the film's atom first); contacts within 1.17 times their covalent radii and 0.7 Å of both atoms' shortest: Ca–O 3.4 per nm² at 2.36–2.52 Å, F–Y 6.8 per nm² at 2.37–2.83 Å, Ca–P 1.7 per nm² at 3.01 Å", "structure": {"cell_A": [[5.71, 0.0, 0.0], [0.641, 10.233, 0.0], [0.0, 0.0, 51.2]], "symbols": "O O Y P O O O O Y P O O O O Y P O O O O Y P O O O O Y P O O O O Y P O O O O Y P O O O O Y P O O O O Y P O O O O Y P O O O O Y P O O O O Y P O O O O Y P O O O O Y P O O O O Y P O O O O Y P O O F F F Ca Pd F F F F F F Ca Pd F F F F F F Ca Pd F F F F F F Ca Pd F F F F F F Ca Pd F F F F F F Ca Pd F F F F F F Ca Pd F F F F F F Ca Pd F F F F F F Ca Pd F F F F F F Ca Pd F F F", "substrate_atoms": 96, "positions_from_the_learned_potential_A": [[4.5, 1.25, 6.58], [4.39, 3.86, 6.57], [3.49, 10.23, 7.58], [4.44, 2.56, 7.37], [3.17, 2.28, 8.26], [5.71, 2.84, 8.27], [1.24, 0.35, 9.09], [1.93, 4.77, 9.09], [1.59, 2.56, 9.9], [5.71, 0.0, 9.93], [5.5, 1.26, 10.78], [3.38, 3.85, 10.78], [0.53, 3.85, 11.5], [2.64, 1.26, 11.5], [4.44, 2.56, 12.35], [2.85, 0.0, 12.35], [4.8, 4.75, 13.2], [4.08, 0.36, 13.2], [2.82, 2.92, 13.93], [0.36, 2.19, 13.93], [0.0, 0.0, 14.78], [1.59, 2.56, 14.78], [1.37, 3.82, 15.63], [1.81, 1.3, 15.63], [4.66, 1.3, 16.35], [4.22, 3.82, 16.35], [2.85, 0.0, 17.21], [4.44, 2.56, 17.21], [3.22, 2.19, 18.06], [5.67, 2.92, 18.06], [1.23, 0.36, 18.78], [1.95, 4.75, 18.78], [1.59, 2.56, 19.63], [0.0, 0.0, 19.63], [5.49, 1.27, 20.46], [3.4, 3.84, 20.45], [0.53, 3.87, 21.2], [2.65, 1.23, 21.19], [4.43, 2.56, 22.07], [3.51, 10.21, 22.08], [4.78, 4.79, 22.91], [4.08, 0.33, 22.95], [2.8, 3.01, 23.53], [0.3, 2.15, 23.56], [0.76, 10.2, 24.54], [1.55, 2.59, 24.39], [1.25, 3.87, 25.14], [1.85, 1.32, 25.15], [1.97, 6.37, 6.58], [1.86, 8.97, 6.57], [6.03, 5.11, 7.58], [1.91, 7.67, 7.37], [0.63, 7.4, 8.26], [3.18, 7.95, 8.27], [4.42, 5.46, 9.09], [5.1, 9.89, 9.09], [4.76, 7.68, 9.9], [3.17, 5.12, 9.93], [2.97, 6.38, 10.78], [0.85, 8.97, 10.78], [3.71, 8.97, 11.5], [5.82, 6.38, 11.5], [1.91, 7.67, 12.35], [0.32, 5.12, 12.35], [2.27, 9.87, 13.2], [1.55, 5.48, 13.2], [5.99, 8.04, 13.93], [3.54, 7.31, 13.93], [3.18, 5.12, 14.78], [4.76, 7.67, 14.78], [4.54, 8.94, 15.63], [4.98, 6.41, 15.63], [2.13, 6.41, 16.35], [1.69, 8.94, 16.35], [0.32, 5.12, 17.21], [1.91, 7.67, 17.21], [0.68, 7.31, 18.06], [3.14, 8.04, 18.06], [4.4, 5.48, 18.78], [5.12, 9.87, 18.78], [4.76, 7.67, 19.63], [3.18, 5.12, 19.63], [2.96, 6.38, 20.47], [0.87, 8.96, 20.46], [3.74, 8.95, 21.21], [5.81, 6.39, 21.18], [1.92, 7.68, 22.09], [6.02, 5.13, 22.06], [2.25, 9.84, 22.87], [1.56, 5.52, 22.88], [6.01, 7.98, 23.65], [3.5, 7.38, 23.77], [3.09, 5.13, 24.52], [4.81, 7.65, 24.59], [4.83, 8.84, 25.55], [4.94, 6.36, 25.42], [4.21, 6.3, 44.63], [5.11, 3.86, 43.78], [2.49, 4.61, 43.44], [1.18, 2.81, 42.93], [4.2, 5.36, 43.0], [5.92, 6.11, 42.57], [3.33, 6.86, 42.21], [4.13, 4.46, 41.28], [1.04, 3.53, 40.86], [1.89, 6.19, 39.88], [5.08, 7.09, 39.71], [3.77, 5.22, 39.17], [0.76, 2.66, 39.17], [2.46, 3.36, 38.63], [5.65, 4.23, 38.47], [0.77, 6.94, 37.48], [3.47, 6.05, 37.1], [3.98, 3.64, 36.11], [1.46, 4.51, 35.95], [5.86, 2.66, 35.4], [3.16, 5.22, 35.4], [4.87, 5.92, 34.86], [2.34, 6.79, 34.7], [2.85, 4.38, 33.71], [5.55, 3.49, 33.33], [0.68, 6.2, 32.34], [3.86, 7.07, 32.18], [2.55, 5.23, 31.64], [5.26, 2.66, 31.66], [1.26, 3.34, 31.13], [4.46, 4.26, 30.96], [5.28, 6.99, 29.92], [1.74, 5.72, 29.33], [2.9, 3.27, 29.03], [0.69, 3.96, 27.76], [4.74, 2.43, 27.95], [2.45, 4.72, 27.9], [4.18, 5.44, 28.2], [2.07, 6.14, 26.62], [3.48, 3.78, 26.47], [3.89, 1.18, 44.63], [5.43, 8.97, 43.78], [2.81, 9.73, 43.44], [1.5, 7.93, 42.93], [3.88, 0.25, 43.0], [5.6, 0.99, 42.57], [3.01, 1.74, 42.21], [4.45, 9.58, 41.28], [1.36, 8.64, 40.86], [1.57, 1.08, 39.88], [4.76, 1.97, 39.71], [3.45, 0.1, 39.17], [1.08, 7.77, 39.17], [2.78, 8.48, 38.63], [5.97, 9.35, 38.47], [0.45, 1.82, 37.48], [3.15, 0.94, 37.1], [4.3, 8.76, 36.11], [1.78, 9.63, 35.95], [6.18, 7.78, 35.4], [2.84, 0.1, 35.4], [4.55, 0.8, 34.86], [2.02, 1.67, 34.7], [3.18, 9.49, 33.71], [5.87, 8.61, 33.33], [0.36, 1.08, 32.34], [3.54, 1.96, 32.18], [2.24, 0.08, 31.65], [5.57, 7.78, 31.63], [1.6, 8.44, 31.12], [4.77, 9.38, 30.95], [5.06, 1.74, 29.98], [1.96, 0.58, 29.41], [3.66, 8.58, 28.31], [1.0, 8.85, 28.4], [5.38, 7.28, 27.6], [2.43, 9.91, 27.73], [3.31, 0.77, 27.24], [0.34, 0.85, 27.12], [2.06, 8.98, 26.05]], "relaxed_positions_A": [[4.5, 1.25, 6.58], [4.39, 3.86, 6.57], [3.49, 10.23, 7.58], [4.44, 2.56, 7.37], [3.17, 2.28, 8.26], [5.71, 2.84, 8.27], [1.24, 0.35, 9.09], [1.93, 4.77, 9.09], [1.59, 2.56, 9.9], [5.71, 0.0, 9.93], [5.5, 1.26, 10.78], [3.38, 3.85, 10.78], [0.53, 3.85, 11.5], [2.64, 1.26, 11.5], [4.44, 2.56, 12.35], [2.85, 0.0, 12.35], [4.8, 4.75, 13.2], [4.08, 0.36, 13.2], [2.82, 2.92, 13.93], [0.36, 2.19, 13.93], [0.0, 0.0, 14.78], [1.59, 2.56, 14.78], [1.37, 3.82, 15.63], [1.81, 1.3, 15.63], [4.66, 1.3, 16.35], [4.22, 3.82, 16.35], [2.85, 0.0, 17.21], [4.44, 2.56, 17.21], [3.22, 2.19, 18.06], [5.67, 2.92, 18.06], [1.23, 0.36, 18.78], [1.95, 4.75, 18.78], [1.59, 2.56, 19.63], [0.0, 0.0, 19.63], [5.49, 1.26, 20.48], [3.39, 3.85, 20.48], [0.53, 3.86, 21.23], [2.65, 1.23, 21.22], [4.42, 2.56, 22.06], [3.52, 10.21, 22.09], [4.77, 4.8, 22.93], [4.08, 0.33, 22.98], [2.79, 3.0, 23.56], [0.28, 2.15, 23.59], [0.77, 10.2, 24.51], [1.54, 2.59, 24.42], [1.25, 3.87, 25.19], [1.82, 1.33, 25.2], [1.97, 6.37, 6.58], [1.86, 8.97, 6.57], [6.03, 5.11, 7.58], [1.91, 7.67, 7.37], [0.63, 7.4, 8.26], [3.18, 7.95, 8.27], [4.42, 5.46, 9.09], [5.1, 9.89, 9.09], [4.76, 7.68, 9.9], [3.17, 5.12, 9.93], [2.97, 6.38, 10.78], [0.85, 8.97, 10.78], [3.71, 8.97, 11.5], [5.82, 6.38, 11.5], [1.91, 7.67, 12.35], [0.32, 5.12, 12.35], [2.27, 9.87, 13.2], [1.55, 5.48, 13.2], [5.99, 8.04, 13.93], [3.54, 7.31, 13.93], [3.18, 5.12, 14.78], [4.76, 7.67, 14.78], [4.54, 8.94, 15.63], [4.98, 6.41, 15.63], [2.13, 6.41, 16.35], [1.69, 8.94, 16.35], [0.32, 5.12, 17.21], [1.91, 7.67, 17.21], [0.68, 7.31, 18.06], [3.14, 8.04, 18.06], [4.4, 5.48, 18.78], [5.12, 9.87, 18.78], [4.76, 7.67, 19.63], [3.18, 5.12, 19.63], [2.96, 6.38, 20.48], [0.87, 8.97, 20.48], [3.74, 8.94, 21.24], [5.8, 6.39, 21.2], [1.91, 7.67, 22.06], [6.01, 5.14, 22.07], [2.25, 9.84, 22.89], [1.55, 5.52, 22.9], [6.0, 7.97, 23.66], [3.49, 7.4, 23.81], [3.08, 5.12, 24.49], [4.8, 7.64, 24.6], [4.87, 8.82, 25.59], [4.92, 6.35, 25.44], [4.23, 6.32, 44.63], [5.13, 3.88, 43.78], [2.51, 4.63, 43.44], [1.21, 2.83, 42.93], [4.23, 5.39, 43.0], [5.95, 6.13, 42.57], [3.35, 6.88, 42.2], [4.16, 4.48, 41.28], [1.06, 3.55, 40.86], [1.91, 6.22, 39.87], [5.1, 7.11, 39.71], [3.8, 5.24, 39.17], [0.78, 2.68, 39.17], [2.49, 3.38, 38.63], [5.67, 4.25, 38.47], [0.79, 6.96, 37.48], [3.49, 6.07, 37.1], [4.01, 3.66, 36.11], [1.48, 4.54, 35.94], [5.88, 2.68, 35.4], [3.19, 5.24, 35.4], [4.89, 5.94, 34.86], [2.37, 6.81, 34.7], [2.88, 4.4, 33.71], [5.58, 3.52, 33.33], [0.7, 6.22, 32.34], [3.89, 7.09, 32.17], [2.58, 5.26, 31.62], [5.28, 2.68, 31.66], [1.29, 3.36, 31.14], [4.5, 4.29, 30.99], [5.3, 7.0, 29.93], [1.79, 5.72, 29.39], [2.97, 3.31, 29.06], [0.73, 3.95, 27.81], [4.75, 2.45, 27.91], [2.47, 4.74, 27.92], [4.19, 5.5, 28.21], [2.02, 6.16, 26.69], [3.48, 3.81, 26.49], [3.91, 1.2, 44.63], [5.45, 9.0, 43.78], [2.83, 9.75, 43.44], [1.53, 7.95, 42.93], [3.91, 0.27, 43.0], [5.63, 1.01, 42.57], [3.03, 1.77, 42.2], [4.48, 9.6, 41.28], [1.38, 8.66, 40.86], [1.59, 1.1, 39.87], [4.78, 1.99, 39.71], [3.48, 0.12, 39.17], [1.1, 7.8, 39.17], [2.81, 8.5, 38.63], [5.99, 9.37, 38.47], [0.47, 1.84, 37.48], [3.17, 0.96, 37.1], [4.33, 8.78, 36.11], [1.8, 9.65, 35.94], [6.2, 7.8, 35.4], [2.87, 0.12, 35.4], [4.57, 0.82, 34.86], [2.05, 1.69, 34.7], [3.2, 9.52, 33.71], [5.9, 8.63, 33.33], [0.38, 1.11, 32.34], [3.57, 1.98, 32.17], [2.26, 0.11, 31.64], [5.6, 7.8, 31.63], [1.62, 8.45, 31.13], [4.8, 9.4, 30.96], [5.07, 1.79, 29.98], [1.97, 0.56, 29.44], [3.69, 8.6, 28.33], [1.04, 8.82, 28.44], [5.4, 7.31, 27.54], [2.44, 9.9, 27.76], [3.31, 0.78, 27.28], [0.35, 0.84, 27.19], [2.08, 9.01, 26.08]], "largest_force_eV_per_A": 0.071}, "notes_on_the_results": {"warnings": ["The joined cell has rearranged, moving an atom of F in CaPdF₆ by 1.9 Å, and another search could end elsewhere.", "Alone, the slab of CaPdF₆ has rearranged, moving an atom of F by 1.5 Å. Its bare levels are that slab's, and the work is measured against it."]}, "run_times": ["structure search with the learned potential PET-MAD and D3 (176 atoms): 629 s on 16 vCPUs (AMD EPYC).", "r²SCAN+rVV10 potentials and edges of a bulk crystal in our DFT code, 2 runs (8 to 12 atoms): 11 to 15 s each on 16 vCPUs (Intel Xeon).", "HSE06 band edges of a bulk crystal in our DFT code, 2 runs (8 to 12 atoms): 9 to 24 s each on 16 vCPUs (AMD EPYC).", "r²SCAN+rVV10 relaxation of a slab in our DFT code, 3 runs (80 to 176 atoms): 83 to 840 s each on 16 vCPUs (Intel Xeon).", "r²SCAN+rVV10 single point of a slab in our DFT code, 3 runs (80 to 176 atoms): 43 to 149 s each on 16 vCPUs (Intel Xeon)."]}